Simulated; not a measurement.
{"title": "Ordered monolayers of R–OH (R = octadecyl) on bare Au(111)", "method": "Plane-wave PAW DFT in VASP 6.6.1, at 0 K with no vibrations. rev-vdW-DF2 relaxed the structures, and r²SCAN+rVV10, optB88-vdW and BEEF-vdW are single points on those. The three vdW-DFs use VASP's recommended PAW datasets at 500 eV, and r²SCAN+rVV10 harder ones at 600 eV. The single points have real-space projectors, a dipole correction and on a metal a finer mesh of k-points than the relaxations. Smearing is Gaussian, of 0.15 eV on a metal and otherwise 0.03, and energies are extrapolated to none. At each density, rigid molecules with extended chains were packed from random starts, the learned potential PET-MAD-S with D3 relaxed and varied the best of those, and DFT relaxed the lowest few. The free molecule is the lowest of up to four conformers, with its chain extended.", "known_errors": "This kind of calculation missed our marks against measured monolayers, each of which was compared at its measured density, or else at the one with the lowest energy per molecule. For 33 layers the change of work function was off by 0.5 to 0.6 eV (69 to 87%, by the functional), mostly too negative, which is about as poor as guessing one value. Only 8 of those were measured from a clean face, and there rev-vdW-DF2 was off by 0.4 eV (56%). The tilts of 22 were off by 23° (109%), mostly too large. The thicknesses of 13 were off by 18%, and the densities of 18 by 19%, both mostly too small. The energies are unchecked. A second, harder search of 55 random layers found a packing over 0.1 eV lower for 3 of them, by up to 0.3 eV (16%). It moved their changes of work function, which depend strongly on the packing, by about 0.14 eV (12%) on average, and by up to 1.6 eV. Finer k-points moved 16 layers' energies by at most 0.02 eV (0.3% on average). The layer is a perfect crystal with at most three molecules in its cell, on a flat face. So small a cell can space the heads unevenly, which overstates a layer's crowding. A real layer has disordered chains, domains and pinholes, and may rebuild the face, as thiolates do on Cu, Ag and Au by binding adatoms. The search started from the stated form of the head, with acidic protons free to move, so another form may be lower. No barrier to forming the layer, or to its falling apart, was calculated. The energies leave out the entropy that a gas loses on binding, and any solvent, so they don't by themselves say which density forms. ", "face": {"name": "bare Au(111)", "made": "The slab was cut from the bulk crystal, with 4 atomic layers. The lowest 2 are held at the bulk's places. It keeps the lattice constants of r²SCAN+rVV10, and was relaxed again in each layer's own cell.", "caveat": "The slab lacks the real face's herringbone reconstruction."}, "molecule": {"formula": "C₁₈H₃₈O", "smiles": "OCCCCCCCCCCCCCCCCCC", "R": "octadecyl"}, "equation": "R–OH → RO* + ½ H₂", "notation": "* marks what is on the face, and a negative energy is downhill from the clean face and the gas. A tilt is from the face's normal, and the thickness runs from the clean face's highest atom to each molecule's highest, both other than H, and is averaged over the cell's molecules. The change of work function is that of the vacuum level over the face, against that under the slab.", "layers": [{"molecules_per_nm²": 5.49, "area_per_molecule_Å²": 18.2, "molecules_in_the_cell": 2, "k_points": "6×9", "energy_of_the_equation_per_molecule_eV": {"rev-vdW-DF2": -0.63, "r²SCAN+rVV10": -0.7, "optB88-vdW": -1.29, "BEEF-vdW": 0.14}, "energy_per_area_in_rev-vdW-DF2_eV_per_nm²": -3.5, "change_of_work_function_eV": {"rev-vdW-DF2": -0.76, "r²SCAN+rVV10": -0.58, "optB88-vdW": -0.7, "BEEF-vdW": -0.49}, "work_function_of_the_clean_slab_eV": {"rev-vdW-DF2": 5.48, "r²SCAN+rVV10": 5.28, "optB88-vdW": 5.49, "BEEF-vdW": 5.37}, "tilt_of_each_tail_degrees": [22, 22], "thickness_Å": 22.9, "gauche_bonds_within_the_cell's_tails": 0, "each_molecule's_bonds_to_the_face_Å": ["O–Au 2.11", "O–Au 2.30, O–Au 2.32, O–Au 2.35"], "packings_relaxed_with_the_potential": 80, "DFT's_other_packings_above_it_eV_per_molecule": [0.07, 0.08]}, {"molecules_per_nm²": 4.58, "area_per_molecule_Å²": 21.8, "molecules_in_the_cell": 1, "k_points": "9×9", "energy_of_the_equation_per_molecule_eV": {"rev-vdW-DF2": -0.65, "r²SCAN+rVV10": -0.71, "optB88-vdW": -1.32, "BEEF-vdW": 0.04}, "energy_per_area_in_rev-vdW-DF2_eV_per_nm²": -3.0, "change_of_work_function_eV": {"rev-vdW-DF2": -0.93, "r²SCAN+rVV10": -0.79, "optB88-vdW": -0.94, "BEEF-vdW": -0.7}, "work_function_of_the_clean_slab_eV": {"rev-vdW-DF2": 5.44, "r²SCAN+rVV10": 5.25, "optB88-vdW": 5.48, "BEEF-vdW": 5.33}, "tilt_of_each_tail_degrees": [39], "thickness_Å": 19.4, "gauche_bonds_within_the_cell's_tails": 0, "each_molecule's_bonds_to_the_face_Å": ["O–Au 2.27, O–Au 2.28"], "packings_relaxed_with_the_potential": 55, "DFT's_other_packings_above_it_eV_per_molecule": [0.0, 0.18]}, {"molecules_per_nm²": 3.92, "area_per_molecule_Å²": 25.5, "molecules_in_the_cell": 2, "k_points": "4×9", "energy_of_the_equation_per_molecule_eV": {"rev-vdW-DF2": -0.62, "r²SCAN+rVV10": -0.7, "optB88-vdW": -1.26, "BEEF-vdW": 0.07}, "energy_per_area_in_rev-vdW-DF2_eV_per_nm²": -2.4, "change_of_work_function_eV": {"rev-vdW-DF2": -0.82, "r²SCAN+rVV10": -0.69, "optB88-vdW": -0.78, "BEEF-vdW": -0.61}, "work_function_of_the_clean_slab_eV": {"rev-vdW-DF2": 5.49, "r²SCAN+rVV10": 5.3, "optB88-vdW": 5.51, "BEEF-vdW": 5.39}, "tilt_of_each_tail_degrees": [48, 48], "thickness_Å": 17.1, "gauche_bonds_within_the_cell's_tails": 0, "each_molecule's_bonds_to_the_face_Å": ["O–Au 2.30, O–Au 2.30", "O–Au 2.28, O–Au 2.28"], "packings_relaxed_with_the_potential": 80, "DFT's_other_packings_above_it_eV_per_molecule": [0.06, 0.09]}], "between_the_densities": {"molecules_per_nm²_with_the_lowest_energy_per_molecule": {"rev-vdW-DF2": 4.58, "r²SCAN+rVV10": 4.58, "optB88-vdW": 4.58, "BEEF-vdW": 4.58}, "one_density_is_within_0.05_eV_of_the_lowest_in_every_method": true, "energy_of_each_added_molecule_eV": {"from 3.92 to 4.58 per nm²": {"rev-vdW-DF2": -0.8, "r²SCAN+rVV10": -0.8, "optB88-vdW": -1.7, "BEEF-vdW": -0.2}, "from 4.58 to 5.49 per nm²": {"rev-vdW-DF2": -0.6, "r²SCAN+rVV10": -0.6, "optB88-vdW": -1.1, "BEEF-vdW": 0.7}}, "note": "An added molecule's energy is a small difference between two layers, which magnifies their errors several times."}, "structure_of_one_layer": {"molecules_per_nm²": 4.58, "cell_Å": [[-0.0, 5.022, 0.0], [-4.349, -2.511, 0.0], [0.0, 0.0, 48.0]], "atoms_Å": ["Au -2.90 1.67 1.00 held", "Au -1.45 0.84 3.37 held", "Au -0.03 0.03 5.76", "Au -2.96 1.65 8.03", "Au -1.45 -0.84 1.00 held", "Au 0.00 3.35 3.37 held", "Au -2.90 -0.03 5.76", "Au -1.61 -0.83 8.18", "Au 0.00 1.67 1.00 held", "Au -2.90 -1.67 3.37 held", "Au -1.44 2.52 5.74", "Au -0.08 1.54 8.23", "O -0.61 3.04 9.86", "C -1.45 2.74 10.99", "C -1.88 4.04 11.65", "C -2.63 3.84 12.97", "C -2.99 5.16 13.64", "C -3.75 5.00 14.96", "C -4.09 6.33 15.62", "C -4.85 6.18 16.94", "C -5.20 7.52 17.59", "C -5.96 7.37 18.91", "C -6.31 8.70 19.57", "C -7.07 8.55 20.89", "C -7.43 9.88 21.54", "C -8.18 9.72 22.86", "C -8.54 11.05 23.53", "C -9.28 10.88 24.86", "C -9.62 12.20 25.54", "C -10.34 12.02 26.88", "C -10.67 13.35 27.56", "H -0.86 2.12 11.69", "H -2.34 2.15 10.68", "H -0.97 4.65 11.84", "H -2.50 4.62 10.94", "H -2.02 3.23 13.66", "H -3.56 3.26 12.78", "H -2.06 5.74 13.82", "H -3.59 5.78 12.94", "H -3.14 4.39 15.66", "H -4.67 4.42 14.78", "H -3.16 6.91 15.80", "H -4.70 6.94 14.92", "H -5.78 5.60 16.76", "H -4.25 5.57 17.64", "H -5.80 8.12 16.89", "H -4.27 8.09 17.77", "H -5.36 6.76 19.62", "H -6.89 6.79 18.74", "H -5.38 9.28 19.75", "H -6.91 9.31 18.87", "H -6.47 7.94 21.59", "H -8.00 7.97 20.71", "H -6.50 10.46 21.72", "H -8.03 10.49 20.84", "H -9.11 9.14 22.69", "H -7.58 9.11 23.56", "H -9.15 11.66 22.84", "H -7.61 11.63 23.70", "H -10.21 10.30 24.69", "H -8.66 10.26 25.54", "H -8.69 12.78 25.70", "H -10.24 12.82 24.87", "H -11.27 11.45 26.72", "H -9.71 11.41 27.55", "H -9.75 13.92 27.78", "H -11.20 13.20 28.52", "H -11.30 13.98 26.92"]}, "run_times": ["rev-vdW-DF2 relaxation of a molecule in VASP, with the learned potential PET-MAD-S choosing the steps, 2 runs (57 atoms): 377 to 434 s each on 32 vCPUs (AMD EPYC).", "single points of a molecule in VASP, in rev-vdW-DF2, optB88-vdW, BEEF-vdW (57 atoms): 462 s on 32 vCPUs (AMD EPYC).", "single points of a molecule in VASP, in r²SCAN+rVV10 (57 atoms): 810 s on 32 vCPUs (AMD EPYC).", "rev-vdW-DF2 relaxation of a molecule in VASP, with the learned potential PET-MAD-S choosing the steps (2 atoms): 160 s on 8 vCPUs (AMD EPYC).", "single points of a molecule in VASP, in rev-vdW-DF2, optB88-vdW, BEEF-vdW (2 atoms): 206 s on 8 vCPUs (AMD EPYC).", "single points of a molecule in VASP, in r²SCAN+rVV10 (2 atoms): 183 s on 8 vCPUs (AMD EPYC).", "search over packings with the learned potential PET-MAD-S and D3, 2 runs (132 to 140 atoms): 509 to 818 s each on 32 vCPUs (AMD EPYC, Intel Xeon).", "rev-vdW-DF2 relaxation in VASP, with the learned potential PET-MAD-S choosing the steps, 9 runs (68 to 140 atoms): 721 to 3,704 s each on 32 vCPUs (AMD EPYC, Intel Xeon).", "rev-vdW-DF2 relaxation in VASP, with the learned potential PET-MAD-S choosing the steps, 6 runs (12 to 28 atoms): 362 to 1,136 s each on 16 vCPUs (AMD EPYC, Intel Xeon).", "single points in VASP, in rev-vdW-DF2, optB88-vdW, BEEF-vdW, 3 runs (68 to 140 atoms): 1,523 to 3,887 s each on 32 vCPUs (AMD EPYC).", "single points in VASP, in r²SCAN+rVV10, 6 runs (12 to 140 atoms): 1,295 to 8,275 s each on 32 vCPUs (AMD EPYC).", "single points in VASP, in rev-vdW-DF2, with spin, 3 runs (68 to 140 atoms): 942 to 1,355 s each on 32 vCPUs (AMD EPYC).", "single points in VASP, in rev-vdW-DF2, optB88-vdW, BEEF-vdW, 3 runs (12 to 28 atoms): 1,122 to 3,078 s each on 16 vCPUs (AMD EPYC, Intel Xeon).", "search over packings with the learned potential PET-MAD-S and D3 (68 atoms): 266 s on 16 vCPUs (AMD EPYC)."]}